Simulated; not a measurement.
{"formula": "Pt6Ge5", "space_group": "P2_1/m", "property": "plasma frequency and Fermi velocity", "method": {"name": "r²SCAN", "program": "The DFT code and BoltzTraP2 26.3.1", "known_error": "In our tests on 28 metals, its plasma frequencies missed the measured ones by 13% in the median and were mostly too high, most of all in the magnets Fe and FeSn, at 1.7 and 2.6 times the measured."}, "notes": ["BoltzTraP2 interpolated the bands from 1138 irreducible k-points. The sums over the Fermi surface are at 300 K, without spin–orbit coupling. The plasma frequency is Drude's, unscreened. All electrons are taken to have one mean free path λ, which isn't calculated. Correlations that make electrons heavier are left out."], "values": {"plasma_frequency_eV": 3.16, "rms_fermi_velocity_1e5_m_per_s": 6.06, "resistivity_times_mean_free_path_1e-16_ohm_m2": 31.7, "lowest_plasma_frequency_eV": 2.09, "highest_plasma_frequency_eV": 4.25, "resistivity_times_mean_free_path_along_best_axis_1e-16_ohm_m2": 19.1, "resistivity_times_mean_free_path_along_worst_axis_1e-16_ohm_m2": 63.6}, "structure": {"cell": {"a": 6.311, "b": 3.662, "c": 15.807, "beta": 93.79}, "sites": [["Pt", "2e", 0.0078, 0.25, 0.2795], ["Pt", "2e", 0.1954, 0.25, 0.9985], ["Pt", "2e", 0.2816, 0.25, 0.8223], ["Pt", "2e", 0.3502, 0.25, 0.1751], ["Pt", "2e", 0.5264, 0.25, 0.5746], ["Pt", "2e", 0.8443, 0.25, 0.4461], ["Ge", "2e", 0.2214, 0.25, 0.431], ["Ge", "2e", 0.2305, 0.25, 0.6661], ["Ge", "2e", 0.5721, 0.25, 0.9342], ["Ge", "2e", 0.6923, 0.25, 0.7213], ["Ge", "2e", 0.9426, 0.25, 0.1178]], "relaxed_in": "r²SCAN", "starting_structure": "a guess, made by putting other elements into another crystal's structure, and relaxing or resizing it with learned potentials"}, "ground_state": {"method": "r²SCAN", "program": "dft", "energy_above_hull_meV_per_atom": 5, "magnetic_order": "none"}, "notes_on_the_results": {"notes": ["The plasma frequency is 4.25 eV along b, 2.75 at 17° from the normal to the bc plane and 2.09 at 17° from c, with a root mean square of 3.16. On their own k-mesh, these sums have 0.17 states per eV and atom at the Fermi level.", "The resistivity times λ is 19.1 × 10⁻¹⁶ Ω m² along b, 37.5 at 13° from the normal to the bc plane and 63.6 at 13° from c, with a harmonic mean of 31.7."]}, "run_times": {"this_property": ["r²SCAN single point with band energies, 8 runs (22 atoms, 120 k-points): from 19 s (bands at 59 k-points) to 1.9 min (bands at 569 k-points) on 16 vCPUs (AMD EPYC), summing to 9.9 min.", "BoltzTraP2, band interpolation and Boltzmann transport, 4 runs (22 atoms, 8 bands): from 3 s (59 irreducible k-points) to 7 s (1,138 irreducible k-points) on 4 vCPUs (AMD EPYC), summing to 17 s.", "Together these used 2.7 vCPU-hours."]}}